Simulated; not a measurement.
{"formula": "FrCuNpTe3", "space_group": "Cmcm", "property": "a calculation that gave no result", "of": {"calculation": "an absorption spectrum", "settings": {"gap": "HSE06", "wavelength": 589, "thickness": 500}}, "method": {"name": "an absorption spectrum, for the crystal as relaxed in r²SCAN+rVV10", "program": "dft"}, "notes": ["The remaining notes are on the crystal's structure and ground state.", "Nearly all the compounds of Fr from which the hull is built are copies of like elements' compounds, so a missing competing phase is likelier than usual.", "A partly filled 5f shell has several states in r²SCAN, and a calculation can end in one that is up to 0.1 eV per atom above the lowest, with another gap and another ranking of the magnetic orders.", "The ground state's moments on neptunium are the spins alone, without the orbital moments that spin–orbit coupling brings. The real moments on neptunium, and their order, may be quite different, or they may vanish.", "With moments on an open 5f shell, the gap in r²SCAN+rVV10 was typically one to two thirds of HSE06's in our tests, both without spin–orbit coupling, which may narrow them.", "With spin–orbit coupling a gap in r²SCAN+rVV10 is usually too narrow, so it needn't be nearer the real one than the gap without.", "r²SCAN+rVV10 can choose the wrong magnetic order, or give one to a crystal that really has none."], "structure": {"cell": {"a": 4.358, "b": 17.076, "c": 11.416}, "sites": [["Fr", "4c", 0, 0.2584, 0.25], ["Cu", "4c", 0, 0.5336, 0.25], ["Np", "4a", 0, 0, 0], ["Te", "4c", 0, 0.944, 0.25], ["Te", "8f", 0, 0.381, 0.5606]], "relaxed_in": "r²SCAN+rVV10", "starting_structure": "a guess, made by putting other elements into another crystal's structure, with its cell estimated from like compounds, by learned potentials and a fit to DFT's volumes"}, "ground_state": {"method": "r²SCAN+rVV10", "program": "dft", "energy_above_hull_meV_per_atom": 0, "magnetic_order": "antiferromagnetic"}, "notes_on_the_results": {"notes": ["The crystal has no gap in HSE06, so it has no insulator's spectrum there."]}, "run_times": {"this_calculation": ["r²SCAN+rVV10 single point with band energies, with its SCF unconverged, 2 runs (48 atoms, 48 k-points, spin-polarised): 46 min (bands at 59 k-points) and 63 min (bands at 35 k-points) on 32 vCPUs (Intel Xeon).", "r²SCAN+rVV10 single point with band energies, 2 runs (48 atoms, 48 k-points, spin-polarised): 91 min (bands at 59 k-points) and 98 min (bands at 35 k-points) on 32 vCPUs (Intel Xeon).", "HSE06 single point with band energies (48 atoms, 4 k-points, bands at 2 k-points, spin-polarised): 1.7 h on 32 vCPUs (Intel Xeon).", "PBEsol+U single point, with its SCF unconverged (48 atoms, 2 k-points, spin-polarised): 3.9 min on 16 vCPUs (Intel Xeon).", "PBEsol+U single point, 3 runs (48 atoms, 2 k-points, spin-polarised): 71 s to 9.2 min each on 16 vCPUs, summing to 12 min.", "PBEsol+U search for the lowest filling of the orbitals (48 atoms, 2 k-points, spin-polarised, light settings): 15 min on 16 vCPUs (Intel Xeon).", "HSE06 single point with band energies, with its SCF unconverged, 6 runs (48 atoms, 4 k-points, bands at 2 k-points, spin-polarised): 39 to 70 min each on 32 vCPUs (Intel Xeon), summing to 5.1 h.", "Together these used 386 vCPU-hours."]}}